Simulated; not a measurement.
{"reaction": "Rh(EtCp) + CH3CH2I → Rh(C2H5)(EtCp)I", "what": "Oxidative addition in the gas: the metal inserts into the C–I bond of CH3CH2I.", "abbreviations": {"EtCp": "ethylcyclopentadienyl, C7H9"}, "about": "One reaction of two uncharged molecules in the gas. The first is a precursor for atomic layer or chemical vapour deposition, a fragment of one or the product of its earlier exchanges, and the other a co-reactant, etchant, by-product or radical that it may meet. Such reactions run where doses overlap, and are only analogues of those on a surface. The reaction was listed by rule, so the same pair may react faster in another way, and its molecules may never have been made. Each is taken as a monomer, though some, such as BH3 and many of Al's, dimerise. Formulas show which atoms are joined, and no multiple bonds.", "method": {"program": "PySCF 2.15.1, in Gaussian basis sets with density fitting. Elements beyond Kr have scalar-relativistic core potentials, and lighter ones no relativity.", "search": "The learned potential OrbMol-v2 searched each molecule's shapes, conformers and spins. It sought the path from random guesses with the bonds half made, and by drawing the free molecules together, and followed each saddle down on both sides. Isomers of one complex are taken to interconvert freely.", "structures": "The lowest few forms of each molecule and the lowest path's saddles were relaxed in ωB97X-D3(BJ), in def2-TZVP with def2-SVP on C and H. So were that path's intermediates, and the reactants' complex and the deepest one where the potential binds them by over 34 kJ/mol, in one whole spin. That functional also gave the harmonic vibrations (by finite differences), the dipoles, the Mayer bond orders and the Hirshfeld charges, whose free atoms are spherical, spin-restricted Hartree–Fock ones.", "energies": "Single points on those structures in def2-TZVPD, with no counterpoise correction. ωB97M-V is the main method, and each molecule has the spin that is lowest in it. Open shells are unrestricted, and so is a singlet saddle, pair's complex or molecule with a partly filled d shell, where ωB97X-D3(BJ) finds that lower. Those states were tested for stability only in that functional, from which the others start. The d⁰ molecules of Cr, Ru and Os were tested too, unless a doubt says otherwise, but are taken as open shells only where all four functionals prefer that by 8 kJ/mol or more, since exact exchange favours it. Other singlet molecules are restricted and untested. r²SCAN has no exact exchange, and usually puts barriers too low. Spin–orbit coupling is left out, but for the levels of free O, OH and halogen atoms, which are from separate first-order PBE0 runs in our DFT code.", "thermal_terms": "Ideal gases at 1 bar, of rigid rotors with unscaled harmonic vibrations, each in one conformer. The entropy of modes under about 100 cm⁻¹ is damped by Grimme's formula. All the methods share these terms.", "rates": "Transition-state theory from the free reactants over each saddle, with Eckart's tunnelling. That is in series with their meeting, as hard spheres 5 Å across, and with the products' parting, by detailed balance with such a meeting (or for a single product, with its falling apart at kT/h). They're forward rates, in the limit of high pressure, with any complex in a steady state. An error of 10 kJ/mol changes one eightfold at 300 °C. The shared entropies' error can be tenfold too, and isn't in the spread."}, "known_errors": ["Against measurements on small molecules, ωB97M-V missed three of our five marks. Its reaction enthalpies are off by 7 kJ/mol on average (8%) in 27 cases with no transition metal, which passed, and by 20 (24%) in 14 with one, which missed. Its 16 rates of abstraction are off threefold on average, which passed. Its 12 other rates are off twentyfold, and their changes between like cases by 106%, which missed. The worst are its only two of transition metals: Ti(NMe2)4 with NH3 is ten million times too slow, for no known reason, and Fe(CO)4 with H2, which changes spin, 20,000 times too fast. Its 20 activation energies are off by 7 kJ/mol (42%), which missed. In that order CCSD(T), which lacks that Ti case, is off by 6%, 16%, elevenfold, eightfold and 21%. Four more cases have no calculated rate. Nearly all the rates are of silanes and germanes, and none is of Mo, W, Ru, Rh or Ir, nor of an exchange between centres, a silylation, an addition to an oxo or a transfer of O.", "In 47 random cases with a rate, most of them small, a separate search from other random starts gave one over ten times higher in 1 (2%), by 300,000 times, and over ten times lower in 2.", "DFT refines only the potential's lowest saddle for a stage, unless that fails. "], "molecules": {"Rh(EtCp)": {"spin": "triplet", "other_spins_over_it_kJ_mol": {"singlet, as one determinant that mixes spins (⟨S²⟩ is 1.00 in ωB97M-V), so the pure spin's gap can be twice this": {"ωB97M-V": 26.9, "PW6B95-D3(BJ)": 24.5, "PBE0-D3(BJ)": 25.5, "r²SCAN-D4": 23.7}}, "charges_e": ["Rh +0.23"], "dipole_D": 1.5, "symmetry_number": 1}, "CH3CH2I": {"spin": "singlet", "reacting_bonds": ["C–I 2.13 Å, order 1.03"], "charges_e": ["C -0.08"], "dipole_D": 1.91, "symmetry_number": 1}, "Rh(C2H5)(EtCp)I": {"spin": "singlet", "reacting_bonds": ["Rh–C 2.03 Å, order 0.91", "Rh–I 2.62 Å, order 0.85"], "charges_e": ["Rh +0.33"], "dipole_D": 5.69, "symmetry_number": 1}}, "the_parted_bond_in_the_product": "C–I 3.30 Å, order 0.00", "reaction_enthalpy_at_298_K_kJ_mol": {"ωB97M-V": -256.4, "PW6B95-D3(BJ)": -264.9, "PBE0-D3(BJ)": -270.9, "r²SCAN-D4": -304.3, "range": "47.9 kJ/mol, 17% of their mean size", "signs": "agree"}, "of_which_zero_point_kJ_mol": 5.7, "reaction_entropy_at_298_K_J_mol_K": -211.6, "ωB97M-V_reaction_free_energy_at_1_bar_kJ_mol": {"100 °C": -177.1, "200 °C": -155.5, "300 °C": -134.1, "400 °C": -112.8}, "paths": [{"whole_spin": "singlet", "tries": 100, "path": "The lowest found. A lower one may exist.", "stages": [{"no_barrier": "On the potential the free reactants can fall together into the product with no barrier. ωB97X-D3(BJ) single points at 23 places on that approach, from +49 to -245 kJ/mol over those molecules in their lowest spins, show none over 4 kJ/mol, though one between two of them wouldn't show, and that functional and basis tend to bind more than ωB97M-V does."}]}, {"whole_spin": "triplet", "tries": 208, "path": "The lowest found. A lower one may exist.", "stages": [{"saddle_between": "the reactants' complex and the product, by descents in DFT", "imaginary_mode_cm-1": "227i", "enthalpy_over_the_free_reactants_at_298_K_kJ_mol": {"ωB97M-V": -47.2, "PW6B95-D3(BJ)": -61.6, "PBE0-D3(BJ)": -66.9, "r²SCAN-D4": -92.4, "range": "45.2 kJ/mol, 67% of their mean size", "signs": "agree"}, "of_which_zero_point_kJ_mol": -1.0, "entropy_at_298_K_J_mol_K": -182.8, "parting": ["C–I 2.27 Å, order 0.82"], "forming": ["Rh–C 2.41 Å, order 0.26", "Rh–I 2.62 Å, order 0.53"], "other_bonds_between_the_two": ["Rh–H 1.95 Å, order 0.14"], "charge_on_the_first_reactants_atoms_e": -0.07, "spin_on_them": 1.67, "structure_Å": "Rh 0.00 0.00 0.00; C -3.18 0.41 -2.02; H -3.31 -0.64 -2.33; H -3.96 1.00 -2.53; H -2.20 0.75 -2.38; C -3.29 0.56 -0.50; H -3.19 1.62 -0.23; H -4.29 0.25 -0.17; C -2.26 -0.23 0.26; C -1.73 -1.51 -0.07; H -1.99 -2.10 -0.95; C -0.82 -1.91 0.96; H -0.27 -2.85 1.00; C -0.77 -0.87 1.93; H -0.19 -0.87 2.85; C -1.66 0.17 1.50; H -1.87 1.10 2.04; C 0.86 -0.61 -3.20; H 1.05 0.09 -4.04; H -0.23 -0.74 -3.10; H 1.30 -1.59 -3.46; C 1.46 -0.10 -1.91; H 2.53 0.14 -1.98; H 1.37 -0.86 -1.08; I 0.72 2.01 -1.52"}], "lowest_complexes_found": [{"what": "the reactants' complex", "enthalpy_over_the_free_reactants_at_298_K_kJ_mol": {"ωB97M-V": -94.5, "PW6B95-D3(BJ)": -100.0, "PBE0-D3(BJ)": -106.1, "r²SCAN-D4": -119.4, "range": "24.9 kJ/mol, 24% of their mean size", "signs": "agree"}, "entropy_at_298_K_J_mol_K": -175.9, "parting": ["C–I 2.13 Å, order 1.00"], "forming": ["Rh–C 3.69 Å, order 0.00", "Rh–I 2.60 Å, order 0.57"], "charge_on_the_first_reactants_atoms_e": -0.16, "spin_on_them": 1.88}]}], "rates": {"whole_spin": "singlet", "no_saddle": "The methods enter only by the reaction's free energy, so their agreement says nothing of the rate's error.", "°C": [100, 200, 300, 400], "log10_rate_constant_cm3_per_molecule_and_s": {"hard spheres": [-9.6, -9.6, -9.5, -9.5]}, "ωB97M-V_log10_chance_per_collision": [0.0, 0.0, 0.0, 0.0], "ωB97M-V_limited_at_300_°C_by": "the reactants' meeting, so this is only a ceiling, and the need to line up can make the real rate far lower"}, "doubts": ["A single product has to lose its energy in collisions, so at a reactor's low pressure the rate can be far lower, or the product may fall apart in another way.", "Only side-on paths were sought, and none by attack on the carbon's back or by radicals.", "Some of these results are doubtful; see the notes after them."], "notes_on_the_results": {"doubts": ["The rate is the singlet path's, which the reactants in their lowest spins can reach only by a change of spin. That crossing wasn't calculated, and can make it far slower.", "The triplet path, which the reactants enter with no crossing, gives a log10 rate constant of -11.6 at 300 °C in ωB97M-V, which is what would remain if they never crossed on the way in."]}, "run_times": ["search over shapes, conformers and spins, with the learned potential OrbMol-v2, 2 runs (8 to 17 atoms): 19 to 110 s each on 4 vCPUs (AMD EPYC).", "ωB97X-D3(BJ) relaxations and vibrations, and single points in four functionals, in PySCF, 2 runs (17 to 25 atoms): 2,721 to 3,251 s each on 16 vCPUs (AMD EPYC).", "ωB97X-D3(BJ) relaxations and vibrations, and single points in four functionals, in PySCF (8 atoms): 100 s on 4 vCPUs (AMD EPYC).", "search over shapes, conformers and spins, with the learned potential OrbMol-v2 (25 atoms): 170 s on 16 vCPUs (AMD EPYC).", "search for a reaction's path, with the learned potential OrbMol-v2, 3 runs (25 atoms): 964 to 1,118 s each on 16 vCPUs (AMD EPYC).", "ωB97X-D3(BJ) single points along a path, in PySCF (25 atoms): 2,699 s on 8 vCPUs (AMD EPYC).", "ωB97X-D3(BJ) saddle search and vibrations, and single points in four functionals, in PySCF (25 atoms): 11,239 s on 8 vCPUs (AMD EPYC).", "ωB97X-D3(BJ) relaxation of a complex, its vibrations, and single points in four functionals, in PySCF (25 atoms): 5,815 s on 8 vCPUs (AMD EPYC)."]}